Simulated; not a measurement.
{"material": "C2/m Ga₂O₃(100) on P4₂/mnm MgF₂(100)", "family": "junctions of semiconductors and insulators", "design": {"substrate": "MgF2", "film": "Ga2O3", "fit": 1}, "method": "One abrupt interface between two stoichiometric slabs in vacuum, at 0 K, with the film strained to the substrate. Indices are on the axes of each space group's standard setting. Each crystal was relaxed beforehand in r²SCAN+rVV10 in VASP. The learned potential PET-MAD ranked its faces and endings, and with D3 chose the arrangement, and but for magnetic metals and some other magnets set the film's thinning and inner displacements and each slab's far face, which DFT holds as they are. r²SCAN+rVV10 in our DFT code (PAW, 480 eV, dipole correction) relaxed up to 6 Å on each side of the interface, and the same atoms of each slab alone, for up to three pairs of endings. The values are those of the pair with the highest work of separation less the cost of its two cuts, which is the potential's less what the bare slabs gain in DFT. Band edges are those of the unstrained bulk crystals in HSE06, plus any spin–orbit shift from r²SCAN in VASP, lined up by the atoms' potentials in each slab's middle, and followed to the interface along any field there.", "check_against_measurements": {"summary": "The valence offsets were compared with published measurements on 103 pairs, whatever face was measured, and the conduction offsets on 40, many of them derived from measured gaps. They were 0.91 and 0.93 eV off (root mean square). Half of the valence offsets were within 0.38 eV, but 19 missed by over 1 eV, and the worst by 3.9 eV. Sorted afterwards, those with a face that is said to be made neutral by a partly filled plane, or with a warning of a field, did no better than predicting no change, and those with a gap of over 6 eV were about 1.2 eV off. The work and the dipole are unchecked. About a fifth of the library was added after this comparison: most of its magnets, ordered alloys and semimetals, every crystal of over 24 atoms, and those with Pr, Nd or a noble gas.", "properties": {"valence offset": {"bar": "missed, with a mean error in a change of 0.92 eV, against a bar of 0.35 and 1.76 for predicting no change", "least_change_taken_as_resolved": "0.95 eV"}, "conduction offset": {"bar": "missed, with a mean error in a change of 0.70 eV, against a bar of 0.35 and 1.42 for predicting no change", "least_change_taken_as_resolved": "0.95 eV"}}}, "known_limit": "Our DFT code often warns that a k-mesh, which is shifted off Γ, lacks the crystal's symmetry. For 107 bulk crystals with that warning, the HSE06 gaps were within 0.1 eV of VASP's. Its effect on the slabs is untested.", "warnings": ["Nothing tests how far the two crystals would react in time, or whether this interface could be grown. Other faces, endings or oxygen contents can give very different values."], "substrate": {"formula": "MgF2", "space_group": "P4_2/mnm", "lattice_lengths_A": [4.586, 4.586, 3.027], "face": "(100)", "cells_in_the_ending": 1, "outer_planes_before_relaxing": "F, Mg at 0.9 Å, F at 1.8 Å, F at 2.3 Å", "on_the_relaxed_bare_face": "each element's outermost atom lies at a depth of 0.0 Å for F and 1.0 Å for Mg", "hse06_gap_eV": 9.63, "r2scan_rvv10_gap_without_spin_orbit_coupling_eV": 8.14, "spin_orbit_coupling_included": false, "bare_ionisation_energy_eV": 11.62, "bare_electron_affinity_eV": 1.99}, "film": {"formula": "Ga2O3", "space_group": "C2/m", "lattice_lengths_A": [12.235, 3.04, 5.807], "face": "(100)", "cells_in_the_ending": 1, "outer_planes_before_relaxing": "GaO₂, Ga at 1.0 Å, O₂ at 2.1 Å", "on_the_relaxed_bare_face": "each element's outermost atom lies at a depth of 0.0 Å for O and 0.3 Å for Ga", "note": "The lattice lengths are the unstrained crystal's, and the bare levels the strained film's.", "hse06_gap_eV": 4.17, "r2scan_rvv10_gap_without_spin_orbit_coupling_eV": 2.97, "spin_orbit_coupling_included": true, "bare_ionisation_energy_eV": 8.07, "bare_electron_affinity_eV": 3.91}, "fit": "3 cells of Ga₂O₃(100) on 4 of MgF₂(100), with [001] along [001], in 55.5 Å² and 216 atoms; the film is strained by +4.2% and +0.6% in the plane and −2.6% along its normal", "values": {"valence_offset_eV": 2.4, "conduction_offset_eV": -3.06, "work_of_separation_J_per_m2": 0.91, "shortest_distance_across_A": 1.93, "interface_dipole_eV": -1.15, "alignment": "straddling (type I), with the lower conduction edge in Ga₂O₃ and the higher valence edge in Ga₂O₃"}, "standard_errors": {}, "definitions": {"valence_offset_eV": "The film's valence edge less the substrate's.", "conduction_offset_eV": "The film's conduction edge less the substrate's.", "work_of_separation_J_per_m2": "The energy to part the interface into two relaxed slabs, with the film still strained.", "shortest_distance_across_A": "The shortest distance between an atom of the substrate and one of the film.", "interface_dipole_eV": "How far joining raises the film's levels against the substrate's, from where a common vacuum level puts them."}, "search": ["the learned potential PET-MAD, with D3's dispersion, relaxed 32 placings, and has a work of separation of 0.88 J/m² for this one", "MgF₂ ends, before relaxing and in one cell of its face, in F, Mg at 0.9 Å, F at 1.8 Å, F at 2.3 Å", "Ga₂O₃ ends, before relaxing and in one cell of its face, in GaO₂, Ga at 1.0 Å, O₂ at 2.1 Å"], "other_endings": [], "bonding": "shortest distance across 1.93 Å (Ga–F, the film's atom first); contacts within 1.17 times their covalent radii and 0.7 Å of both atoms' shortest: Ga–F 3.6 per nm² at 1.93–1.94 Å, O–Mg 7.2 per nm² at 2.11–2.37 Å", "structure": {"cell_A": [[6.053, 0.0, 0.0], [0.0, 9.173, 0.0], [0.0, 0.0, 53.76]], "symbols": "F Mg F F Mg F F Mg F F Mg F F Mg F F Mg F F Mg F F Mg F F Mg F F Mg F F Mg F F Mg F F Mg F F Mg F F Mg F F Mg F F Mg F F Mg F F Mg F F Mg F F Mg F F Mg F F Mg F F Mg F F Mg F F Mg F F Mg F F Mg F F Mg F F Mg F F Mg F F Mg F O O Ga Ga O O Ga Ga O O O O Ga Ga O O Ga Ga O O O O Ga Ga O O Ga Ga O O O O Ga Ga O O Ga Ga O O O O Ga Ga O O Ga Ga O O O O Ga Ga O O Ga Ga O O O O Ga Ga O O Ga Ga O O O O Ga Ga O O Ga Ga O O O O Ga Ga O O Ga Ga O O O O Ga Ga O O Ga Ga O O O O Ga Ga O O Ga Ga O O O O Ga Ga O O Ga Ga O O", "substrate_atoms": 96, "positions_from_the_learned_potential_A": [[6.05, 1.64, 6.58], [1.51, 2.24, 7.56], [6.05, 3.31, 8.4], [1.51, 0.95, 9.02], [6.05, 0.0, 9.9], [1.51, 3.66, 10.78], [0.0, 1.37, 11.3], [1.51, 2.29, 12.2], [0.0, 3.2, 13.11], [1.51, 0.9, 13.59], [0.0, 0.0, 14.5], [1.51, 3.68, 15.4], [0.0, 1.39, 15.89], [1.51, 2.29, 16.79], [0.0, 3.2, 17.7], [1.51, 0.9, 18.18], [0.0, 0.0, 19.08], [1.51, 3.63, 20.0], [6.04, 1.31, 20.62], [1.51, 2.25, 21.5], [0.04, 3.25, 22.34], [1.51, 0.92, 23.13], [0.02, 8.88, 23.78], [1.51, 4.05, 24.68], [6.05, 6.22, 6.58], [1.51, 6.82, 7.56], [6.05, 7.89, 8.4], [1.51, 5.54, 9.02], [6.05, 4.59, 9.9], [1.51, 8.25, 10.78], [0.0, 5.96, 11.3], [1.51, 6.88, 12.2], [0.0, 7.78, 13.11], [1.51, 5.49, 13.59], [0.0, 4.59, 14.5], [1.51, 8.27, 15.4], [0.0, 5.97, 15.89], [1.51, 6.88, 16.79], [0.0, 7.78, 17.7], [1.51, 5.49, 18.18], [0.0, 4.59, 19.08], [1.51, 8.25, 19.89], [0.0, 5.97, 20.44], [1.51, 6.92, 21.29], [0.01, 7.91, 22.09], [1.52, 5.64, 22.74], [0.03, 4.77, 23.66], [1.51, 7.77, 24.35], [3.03, 1.64, 6.58], [4.54, 2.24, 7.56], [3.03, 3.31, 8.4], [4.54, 0.95, 9.02], [3.03, 0.0, 9.9], [4.54, 3.66, 10.78], [3.03, 1.37, 11.3], [4.54, 2.29, 12.2], [3.03, 3.2, 13.11], [4.54, 0.9, 13.59], [3.03, 0.0, 14.5], [4.54, 3.68, 15.4], [3.03, 1.39, 15.89], [4.54, 2.29, 16.79], [3.03, 3.2, 17.7], [4.54, 0.9, 18.18], [3.03, 0.0, 19.08], [4.54, 3.65, 20.02], [3.04, 1.31, 20.62], [4.54, 2.29, 21.55], [2.99, 3.24, 22.34], [4.54, 0.9, 23.19], [3.0, 8.89, 23.78], [4.54, 3.84, 24.31], [3.03, 6.22, 6.58], [4.54, 6.82, 7.56], [3.03, 7.89, 8.4], [4.54, 5.54, 9.02], [3.03, 4.59, 9.9], [4.54, 8.25, 10.78], [3.03, 5.96, 11.3], [4.54, 6.88, 12.2], [3.03, 7.78, 13.11], [4.54, 5.49, 13.59], [3.03, 4.59, 14.5], [4.54, 8.27, 15.4], [3.03, 5.97, 15.89], [4.54, 6.88, 16.79], [3.03, 7.78, 17.7], [4.54, 5.49, 18.18], [3.03, 4.59, 19.08], [4.54, 8.24, 19.9], [3.02, 5.97, 20.44], [4.54, 6.92, 21.3], [3.02, 7.91, 22.09], [4.54, 5.59, 22.69], [3.0, 4.77, 23.67], [4.54, 7.63, 24.14], [4.2, 7.31, 47.18], [1.63, 7.31, 47.17], [2.92, 8.84, 46.91], [5.94, 7.31, 46.4], [5.93, 8.84, 45.35], [2.95, 8.84, 45.03], [2.91, 7.31, 44.03], [0.0, 5.78, 43.42], [1.22, 7.31, 43.28], [4.61, 7.3, 43.23], [5.85, 8.85, 41.44], [3.14, 5.76, 41.36], [4.38, 7.28, 41.28], [1.47, 8.83, 40.55], [1.42, 7.3, 39.52], [4.52, 7.3, 39.37], [4.47, 8.83, 38.34], [1.56, 7.32, 37.61], [2.8, 8.85, 37.53], [0.08, 8.81, 37.45], [1.32, 7.32, 35.65], [4.66, 7.29, 35.57], [5.9, 8.81, 35.49], [2.99, 7.3, 34.76], [2.93, 8.83, 33.73], [6.04, 8.83, 33.59], [5.99, 7.3, 32.56], [3.08, 5.79, 31.82], [4.32, 7.32, 31.74], [1.6, 7.29, 31.66], [2.85, 8.78, 29.88], [0.18, 5.79, 29.81], [1.43, 7.29, 29.67], [4.55, 8.77, 29.09], [4.51, 7.3, 27.96], [1.53, 7.28, 27.69], [1.52, 8.84, 26.72], [4.53, 7.24, 26.06], [5.85, 8.96, 25.88], [3.23, 8.96, 25.87], [4.2, 4.25, 47.18], [1.63, 4.25, 47.17], [2.92, 5.78, 46.91], [5.94, 4.25, 46.4], [5.93, 5.78, 45.35], [2.95, 5.78, 45.03], [2.91, 4.25, 44.03], [0.0, 2.72, 43.42], [1.22, 4.25, 43.28], [4.61, 4.25, 43.23], [5.85, 5.79, 41.44], [3.14, 2.7, 41.36], [4.38, 4.23, 41.28], [1.47, 5.78, 40.55], [1.42, 4.25, 39.52], [4.52, 4.24, 39.37], [4.47, 5.77, 38.34], [1.56, 4.26, 37.61], [2.8, 5.79, 37.53], [0.08, 5.76, 37.45], [1.32, 4.26, 35.65], [4.66, 4.23, 35.57], [5.9, 5.75, 35.49], [2.99, 4.25, 34.76], [2.93, 5.78, 33.73], [6.04, 5.77, 33.59], [5.99, 4.24, 32.56], [3.08, 2.74, 31.82], [4.32, 4.26, 31.74], [1.6, 4.23, 31.66], [2.86, 5.8, 29.86], [0.19, 2.72, 29.83], [1.4, 4.25, 29.68], [4.55, 5.8, 29.05], [4.51, 4.26, 28.09], [1.53, 4.29, 27.75], [1.51, 5.75, 26.61], [4.54, 4.13, 26.23], [5.84, 5.74, 25.79], [3.23, 5.74, 25.78], [4.2, 1.19, 47.18], [1.63, 1.19, 47.17], [2.92, 2.72, 46.91], [5.94, 1.19, 46.4], [5.93, 2.72, 45.35], [2.95, 2.72, 45.03], [2.91, 1.19, 44.03], [0.0, 8.84, 43.42], [1.22, 1.2, 43.28], [4.61, 1.19, 43.23], [5.85, 2.73, 41.44], [3.14, 8.82, 41.36], [4.38, 1.17, 41.28], [1.47, 2.72, 40.55], [1.42, 1.19, 39.52], [4.52, 1.18, 39.37], [4.47, 2.71, 38.34], [1.56, 1.21, 37.61], [2.8, 2.73, 37.53], [0.08, 2.7, 37.45], [1.32, 1.2, 35.65], [4.66, 1.17, 35.57], [5.9, 2.7, 35.49], [2.99, 1.19, 34.76], [2.93, 2.72, 33.73], [6.04, 2.71, 33.59], [5.99, 1.18, 32.56], [3.08, 8.85, 31.82], [4.32, 1.2, 31.74], [1.6, 1.17, 31.66], [2.84, 2.73, 29.88], [0.18, 8.78, 29.82], [1.38, 1.17, 29.71], [4.54, 2.72, 29.11], [4.52, 1.15, 28.17], [1.53, 1.15, 27.81], [1.51, 2.71, 26.77], [4.54, 1.22, 26.32], [5.82, 2.64, 26.15], [3.25, 2.64, 26.12]], "relaxed_positions_A": [[6.05, 1.64, 6.58], [1.51, 2.24, 7.56], [6.05, 3.31, 8.4], [1.51, 0.95, 9.02], [6.05, 0.0, 9.9], [1.51, 3.66, 10.78], [0.0, 1.37, 11.3], [1.51, 2.29, 12.2], [0.0, 3.2, 13.11], [1.51, 0.9, 13.59], [0.0, 0.0, 14.5], [1.51, 3.68, 15.4], [0.0, 1.39, 15.89], [1.51, 2.29, 16.79], [0.0, 3.2, 17.7], [1.51, 0.9, 18.18], [0.0, 0.0, 19.08], [1.51, 3.63, 20.01], [6.04, 1.31, 20.63], [1.51, 2.25, 21.51], [0.04, 3.24, 22.35], [1.51, 0.91, 23.14], [0.02, 8.88, 23.79], [1.51, 4.05, 24.69], [6.05, 6.22, 6.58], [1.51, 6.82, 7.56], [6.05, 7.89, 8.4], [1.51, 5.54, 9.02], [6.05, 4.59, 9.9], [1.51, 8.25, 10.78], [0.0, 5.96, 11.3], [1.51, 6.88, 12.2], [0.0, 7.78, 13.11], [1.51, 5.49, 13.59], [0.0, 4.59, 14.5], [1.51, 8.27, 15.4], [0.0, 5.97, 15.89], [1.51, 6.88, 16.79], [0.0, 7.78, 17.7], [1.51, 5.49, 18.18], [0.0, 4.59, 19.08], [1.51, 8.26, 19.9], [0.0, 5.98, 20.44], [1.51, 6.92, 21.29], [0.01, 7.9, 22.1], [1.52, 5.63, 22.73], [0.03, 4.77, 23.66], [1.51, 7.76, 24.37], [3.03, 1.64, 6.58], [4.54, 2.24, 7.56], [3.03, 3.31, 8.4], [4.54, 0.95, 9.02], [3.03, 0.0, 9.9], [4.54, 3.66, 10.78], [3.03, 1.37, 11.3], [4.54, 2.29, 12.2], [3.03, 3.2, 13.11], [4.54, 0.9, 13.59], [3.03, 0.0, 14.5], [4.54, 3.68, 15.4], [3.03, 1.39, 15.89], [4.54, 2.29, 16.79], [3.03, 3.2, 17.7], [4.54, 0.9, 18.18], [3.03, 0.0, 19.08], [4.54, 3.64, 20.03], [3.04, 1.31, 20.63], [4.54, 2.29, 21.55], [2.99, 3.24, 22.35], [4.54, 0.9, 23.2], [3.0, 8.88, 23.79], [4.54, 3.84, 24.32], [3.03, 6.22, 6.58], [4.54, 6.82, 7.56], [3.03, 7.89, 8.4], [4.54, 5.54, 9.02], [3.03, 4.59, 9.9], [4.54, 8.25, 10.78], [3.03, 5.96, 11.3], [4.54, 6.88, 12.2], [3.03, 7.78, 13.11], [4.54, 5.49, 13.59], [3.03, 4.59, 14.5], [4.54, 8.27, 15.4], [3.03, 5.97, 15.89], [4.54, 6.88, 16.79], [3.03, 7.78, 17.7], [4.54, 5.49, 18.18], [3.03, 4.59, 19.08], [4.54, 8.25, 19.91], [3.02, 5.98, 20.44], [4.54, 6.92, 21.3], [3.02, 7.9, 22.1], [4.54, 5.58, 22.69], [3.0, 4.77, 23.67], [4.54, 7.62, 24.15], [4.2, 7.31, 47.18], [1.63, 7.31, 47.16], [2.92, 8.84, 46.91], [5.94, 7.31, 46.4], [5.93, 8.84, 45.35], [2.95, 8.84, 45.03], [2.91, 7.31, 44.02], [0.0, 5.78, 43.41], [1.22, 7.31, 43.28], [4.61, 7.31, 43.22], [5.86, 8.85, 41.43], [3.14, 5.76, 41.35], [4.39, 7.29, 41.27], [1.47, 8.84, 40.54], [1.42, 7.31, 39.51], [4.53, 7.3, 39.37], [4.47, 8.83, 38.34], [1.56, 7.33, 37.6], [2.8, 8.85, 37.52], [0.08, 8.82, 37.44], [1.32, 7.32, 35.65], [4.66, 7.29, 35.57], [5.91, 8.82, 35.49], [2.99, 7.31, 34.76], [2.94, 8.84, 33.73], [6.04, 8.83, 33.58], [5.99, 7.3, 32.55], [3.08, 5.8, 31.82], [4.32, 7.32, 31.74], [1.6, 7.29, 31.66], [2.85, 8.79, 29.87], [0.18, 5.79, 29.81], [1.43, 7.29, 29.67], [4.55, 8.77, 29.09], [4.52, 7.3, 27.96], [1.52, 7.28, 27.69], [1.52, 8.85, 26.72], [4.53, 7.24, 26.06], [5.85, 8.97, 25.89], [3.23, 8.97, 25.88], [4.2, 4.25, 47.18], [1.63, 4.25, 47.16], [2.92, 5.78, 46.91], [5.94, 4.26, 46.4], [5.93, 5.78, 45.35], [2.95, 5.78, 45.03], [2.91, 4.25, 44.02], [0.0, 2.73, 43.41], [1.22, 4.26, 43.28], [4.61, 4.25, 43.22], [5.86, 5.79, 41.43], [3.14, 2.7, 41.35], [4.39, 4.23, 41.27], [1.47, 5.78, 40.54], [1.42, 4.25, 39.51], [4.53, 4.25, 39.37], [4.47, 5.77, 38.34], [1.56, 4.27, 37.6], [2.8, 5.79, 37.52], [0.08, 5.76, 37.44], [1.32, 4.26, 35.65], [4.66, 4.23, 35.57], [5.91, 5.76, 35.49], [2.99, 4.25, 34.76], [2.94, 5.78, 33.73], [6.04, 5.77, 33.58], [5.99, 4.25, 32.55], [3.08, 2.74, 31.82], [4.32, 4.26, 31.74], [1.6, 4.23, 31.66], [2.86, 5.8, 29.86], [0.18, 2.73, 29.83], [1.4, 4.26, 29.68], [4.55, 5.8, 29.05], [4.51, 4.26, 28.09], [1.53, 4.3, 27.76], [1.51, 5.76, 26.61], [4.54, 4.14, 26.23], [5.84, 5.74, 25.81], [3.24, 5.74, 25.79], [4.2, 1.2, 47.18], [1.63, 1.2, 47.16], [2.92, 2.72, 46.91], [5.94, 1.2, 46.4], [5.93, 2.73, 45.35], [2.95, 2.73, 45.03], [2.91, 1.2, 44.02], [0.0, 8.84, 43.41], [1.22, 1.2, 43.28], [4.61, 1.19, 43.22], [5.86, 2.73, 41.43], [3.14, 8.82, 41.35], [4.39, 1.17, 41.27], [1.47, 2.72, 40.54], [1.42, 1.19, 39.51], [4.53, 1.19, 39.37], [4.47, 2.72, 38.34], [1.56, 1.21, 37.6], [2.8, 2.74, 37.52], [0.08, 2.7, 37.44], [1.32, 1.21, 35.65], [4.66, 1.17, 35.57], [5.91, 2.7, 35.49], [2.99, 1.19, 34.76], [2.94, 2.72, 33.73], [6.04, 2.72, 33.58], [5.99, 1.19, 32.55], [3.08, 8.85, 31.82], [4.32, 1.21, 31.74], [1.6, 1.17, 31.66], [2.84, 2.73, 29.88], [0.19, 8.79, 29.82], [1.39, 1.18, 29.7], [4.54, 2.72, 29.11], [4.52, 1.15, 28.18], [1.53, 1.16, 27.82], [1.52, 2.72, 26.77], [4.54, 1.22, 26.33], [5.82, 2.64, 26.17], [3.26, 2.64, 26.14]], "largest_force_eV_per_A": 0.053}, "run_times": ["structure search with the learned potential PET-MAD and D3 (216 atoms): 480 s on 16 vCPUs (AMD EPYC).", "r²SCAN+rVV10 potentials and edges of a bulk crystal in our DFT code, 2 runs (6 to 10 atoms): 3 to 6 s each on 16 vCPUs (AMD EPYC).", "HSE06 band edges of a bulk crystal in our DFT code, 2 runs (6 to 10 atoms): 5 to 10 s each on 16 vCPUs (AMD EPYC, Intel Xeon).", "r²SCAN+rVV10 relaxation of a slab in our DFT code, 3 runs (96 to 216 atoms): 88 to 415 s each on 16 vCPUs (AMD EPYC).", "r²SCAN+rVV10 single point of a slab in our DFT code, 3 runs (96 to 216 atoms): 40 to 171 s each on 16 vCPUs (AMD EPYC, Intel Xeon)."]}